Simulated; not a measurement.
{"formula": "La2InSbO7", "space_group": "Imma", "property": "elastic stiffness", "method": {"name": "r²SCAN, from the stresses under strains of about 1% with the atoms relaxed, at 0 K", "program": "dft", "known_error": "In our tests of r²SCAN on semiconductors and insulators without moments, the bulk modulus was typically 6% from the measured one (167 crystals), and the shear modulus 4%, mostly too high (57)."}, "notes": ["The constants are the independent ones, in Voigt's notation, with x along a and y in the plane of a and b.", "The first three moduli are a polycrystal's, as Hill's means of Reuss's and Voigt's bounds, and they give the sound speeds and the Debye temperature. The hydrostatic bulk modulus is a single crystal's, in the limit of zero pressure. The minimum conductivity is Cahill's estimate of what vibrations alone would carry in the same solid fully disordered, at high temperature, and isn't the crystal's.", "An elastically stable crystal can still have unstable vibrations.", "The values leave out spin–orbit coupling.", "The remaining notes are on the crystal's structure and ground state.", "The gap in r²SCAN is typically 20 to 30% too narrow, by our tests."], "values": {"bulk_modulus_GPa": 164, "shear_modulus_GPa": 78.7, "young_modulus_GPa": 203, "poisson_ratio": 0.29, "elastically_stable": true, "elastic_constants_GPa": {"C11": 261, "C12": 106, "C13": 112, "C22": 286, "C23": 120, "C33": 255, "C44": 88.1, "C55": 78.3, "C66": 73.5}, "density_g_per_cm3": 6.68, "hydrostatic_bulk_modulus_GPa": 164, "bulk_modulus_bounds_GPa": [164, 164], "shear_modulus_bounds_GPa": [78.4, 78.9], "universal_anisotropy_index": 0.04, "bulk_over_shear_modulus": 2.09, "young_moduli_along_x_y_z_GPa": [200, 216, 184], "linear_compressibilities_along_x_y_z_per_TPa": [2.19, 1.79, 2.12], "longitudinal_sound_speed_km_per_s": 6.35, "transverse_sound_speed_km_per_s": 3.43, "mean_sound_speed_km_per_s": 3.83, "debye_temperature_K": 471, "minimum_lattice_thermal_conductivity_W_per_m_K": 1.3}, "structure": {"cell": {"a": 7.546, "b": 7.673, "c": 10.758}, "sites": [["La", "4a", 0, 0, 0], ["La", "4c", 0.25, 0.25, 0.25], ["In", "4d", 0.25, 0.25, 0.75], ["Sb", "4b", 0, 0, 0.5], ["O", "4e", 0, 0.25, 0.1271], ["O", "4e", 0, 0.25, 0.4366], ["O", "4e", 0, 0.25, 0.8459], ["O", "16j", 0.1932, 0.0311, 0.6232]], "relaxed_in": "r²SCAN", "starting_structure": "a guess, made by putting other elements into another crystal's structure, and relaxing or resizing it with learned potentials"}, "ground_state": {"method": "r²SCAN", "program": "dft", "energy_above_hull_meV_per_atom": 0, "magnetic_order": "none"}, "run_times": {"this_property": ["r²SCAN relaxation in a fixed cell for the elastic constants, 7 runs (22 atoms, 4×4×4 k-mesh): from 11 s (1 step) to 18 s (4 steps) on 16 vCPUs (AMD EPYC), summing to 1.9 min."]}}